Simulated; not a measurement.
{"material": "I4/mmm In(110) on P4₂/mnm PbO₂(100)", "family": "metals on semiconductors and insulators", "design": {"substrate": "PbO2", "film": "In", "fit": 1}, "method": "Our DFT code. r²SCAN+rVV10 with PAW at 480 eV and a dipole correction, on two stoichiometric slabs that meet at one interface, in vacuum. A metal's slab is about 12 Å thick, and another's about 18 to 22 Å, or less in the densest crystals. The learned potential PET-MAD, with D3, thins the strained film, relaxes each slab's far face, and searches the placings of a few stored endings. It moves a magnetic metal, and some other magnets, only as a whole, and those thin as a usual metal does. For up to three pairs of endings, DFT then relaxes up to 6 Å on each side of the interface, with the rest of the film rigid, and the same atoms of each slab alone. The values are those of the pair with the highest work of separation less the cost of its two cuts, which is the potential's less what the bare slabs gain in DFT. Band edges are the unstrained bulk crystals' in HSE06, plus spin–orbit shifts from r²SCAN in VASP where an element is as heavy as Cu (in a magnet, only with Se, Br, Te or I). They are lined up by the atoms' potentials in each slab's middle, and followed to the interface along any field there. Where a metal's carriers enter r²SCAN's own bands, they are read just behind the relaxed atoms. The crystals were relaxed once beforehand in VASP's r²SCAN+rVV10, and PET-MAD ranked their faces.", "check_against_measurements": {"summary": "The barriers were compared with published measurements on 249 pairs, whatever face was measured and with a pair's two barriers related by its measured gap, and were 0.45 eV off for electrons and 0.53 for holes (root mean square), with the largest misses on wide gaps. Their differences between two substrates under one metal beat predicting none, though for electrons only narrowly without the gaps of over 5 eV, but those between two metals on one substrate didn't: they were 0.44 eV off against 0.38, though 70% of those measured at 0.2 eV or more had the right sign. The works were compared with those of 62 pairs, mostly from liquid drops on ceramics or glass and then raised by 28% (the median by which the solid metals' calculated surface energies exceed their liquids' measured surface tensions), and were 0.76 J/m² too high on average, most of all on nitrides, SiC and diamond, and their differences were worse than predicting none (1.04 against 0.54 J/m²). The dipole is unchecked. Where two metals' barriers were calculated to differ by 0.65 eV or more, the measured difference was typically a third of that, so a ranking of metals is the calculation's, and may not hold in real contacts. The 25 electron barriers that were calculated at 0.6 eV or less, with 1.5 eV or more for holes, were 0.5 eV too low on average. About a fifth of the library was added after this comparison: most of its magnets, ordered alloys and semimetals, every crystal of over 24 atoms, and those with Pr, Nd or a noble gas. Eleven electron barriers with those metals, seven of them Cr's, were then 0.77 eV off, or 0.43 without Cr on BN, which was 2.2 eV too low. Three more were stopped unfinished.", "properties": {"electron barrier": {"bar": "missed, with an error in a change of substrate of 0.63 eV, against a bar of 0.40 and 1.31 for predicting no change", "least_change_taken_as_resolved": "0.65 eV"}, "hole barrier": {"bar": "missed, with an error in a change of substrate of 0.80 eV, against a bar of 0.40 and 1.71 for predicting no change", "least_change_taken_as_resolved": "0.8 eV"}}, "failed": {"a barrier's change between two metals on one substrate": "an error of 0.44 eV, against a bar of 0.40 and 0.38 for predicting no change", "work of separation": "an error in a change of 1.04 J/m², against a bar of 0.45 and 0.54 for predicting no change"}}, "known_limit": "Against measurements of liquid metals on crystals with a gap, this method's works of separation did worse than predicting no change. They are those of ideal, clean faces, and can be many times the measured ones, above all on diamond, SiC and nitrides.", "no_result": "PbO₂ has no gap in HSE06 with spin–orbit coupling.", "run_times": ["structure search with the learned potential PET-MAD and D3 (69 atoms): 134 s on 16 vCPUs (Intel Xeon).", "r²SCAN+rVV10 potentials and edges of a bulk crystal in our DFT code (6 atoms): 19 s on 16 vCPUs (Intel Xeon).", "HSE06 band edges of a bulk crystal in our DFT code (6 atoms): 9 s on 16 vCPUs (AMD EPYC)."]}